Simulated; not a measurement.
{"series": "Adsorption of Zr(NEtMe)4 on bixbyite In₂O₃(111)", "what_changes": "how the surface is ended", "about": "These values are gathered from the members' own records, and the series may have further members that aren't given here. A pair of members is compared in the methods that have both. The methods disagree on it if two put it in opposite orders, each by more than any stated margin, and it's otherwise too close to tell if one is within that margin. Signs are counted likewise. A percentage is null where the mean size is within the margin. Agreement between methods doesn't show that they're right.", "quantities": [{"quantity": "adsorption energy, in eV", "methods_and_checks": ["Plane-wave PAW DFT, with one adsorbate in a periodic slab's cell. A learned potential proposed the poses, r²SCAN+rVV10 relaxed the best, and the other functionals took its lowest structure, which they relaxed again on metals and left as it was elsewhere, so another form may be lower in them. Each value is for the lowest structure found in which the adsorbate stays whole, counted from the clean slab and the free adsorbate, and is negative for binding. A member that reacted in every start, or in effect in its lowest structure, is missing. Reactions weren't searched for and no barrier was calculated, so a member with no remark on a lower product may be only metastable too. Members can also differ in their cell, as each one's coverage shows, and unlike surfaces in their slab's thickness and in how fully they're ended."], "members": [{"member": "bare bixbyite In₂O₃(111)", "note": "0.6 per nm²; Zr bonded to the surface's O at 2.25 Å; its class is unchecked against measurements", "r²SCAN+rVV10": -3.32, "rev-vdW-DF2": -2.55, "RPBE-D3": -2.38, "HSE06-D3": -3.36, "ωB97M-V": -3.45}, {"member": "fluorinated bixbyite In₂O₃(111), with 3.4 bridging F per nm²", "note": "0.6 per nm²; Zr bonded to the surface's F at 2.08 Å, with 1 In–F bond of the slab opened; its class is unchecked against measurements", "r²SCAN+rVV10": -3.0, "rev-vdW-DF2": -2.34, "RPBE-D3": -2.22, "HSE06-D3": -3.03, "ωB97M-V": -3.13}, {"member": "hydroxylated bixbyite In₂O₃(111), with 3.4 bridging OH per nm²", "note": "0.6 per nm²; Zr bonded to the surface's O at 2.17 Å, hydrogen-bonded, with 1 In–O bond of the slab opened; the search also met a lower product of a reaction, at -2.24 eV in r²SCAN+rVV10; its class is unchecked against measurements", "r²SCAN+rVV10": -1.87, "rev-vdW-DF2": -1.37, "RPBE-D3": -1.44, "HSE06-D3": -1.92, "ωB97M-V": -1.9}], "agreement": {"margin": 0.05, "all methods": {"on_each_member's_sign": {"agree": 3, "disagree": 0}, "on_each_pair's_order": {"agree": 3, "disagree": 0}}, "rev-vdW-DF2 against r²SCAN+rVV10": {"on_each_member's_sign": {"agree": 3, "disagree": 0}, "on_each_pair's_order": {"agree": 3, "disagree": 0}, "mean_difference": 0.643, "mean_absolute_difference_as_percent_of_the_mean_size": 23.6, "mean_absolute_difference_in_changes_between_members_as_percent_of_their_mean_size": 18.6}, "RPBE-D3 against r²SCAN+rVV10": {"on_each_member's_sign": {"agree": 3, "disagree": 0}, "on_each_pair's_order": {"agree": 3, "disagree": 0}, "mean_difference": 0.717, "mean_absolute_difference_as_percent_of_the_mean_size": 26.3, "mean_absolute_difference_in_changes_between_members_as_percent_of_their_mean_size": 35.2}, "HSE06-D3 against r²SCAN+rVV10": {"on_each_member's_sign": {"agree": 3, "disagree": 0}, "on_each_pair's_order": {"agree": 3, "disagree": 0}, "mean_difference": -0.04, "mean_absolute_difference_as_percent_of_the_mean_size": 1.5, "mean_absolute_difference_in_changes_between_members_as_percent_of_their_mean_size": 1.4}, "ωB97M-V against r²SCAN+rVV10": {"on_each_member's_sign": {"agree": 3, "disagree": 0}, "on_each_pair's_order": {"agree": 3, "disagree": 0}, "mean_difference": -0.0967, "mean_absolute_difference_as_percent_of_the_mean_size": 3.5, "mean_absolute_difference_in_changes_between_members_as_percent_of_their_mean_size": 6.9}}}]}